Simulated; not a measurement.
{"series": "Thermal ALD on tetragonal WSi₂(112) from W(C6H6)2", "what_changes": "the co-reactant", "about": "These values are gathered from the members' own records, and the series may have further members that aren't given here. A pair of members is compared in the methods that have both. The methods disagree on it if two put it in opposite orders, each by more than any stated margin, and it's otherwise too close to tell if one is within that margin. Signs are counted likewise. A percentage is null where the mean size is within the margin. Agreement between methods doesn't show that they're right.", "quantities": [{"quantity": "the width of the film's window of self-limited growth up to 400 °C, in K (25 for each temperature in it)", "methods_and_checks": ["Our own mean-field simulations of thermal ALD on one face of the film, every 25 °C from 50 to 650 °C, with rate constants from plane-wave DFT: rev-vdW-DF2's structures and vibrations, and each functional's single points. Doses are 10 Pa of the precursor for 2 s and 100 Pa of each co-reactant for 10 s. optB88-vdW is close kin to rev-vdW-DF2, and RPBE has no dispersion, which can give a molecule a false barrier to landing. The model has only the film's own surface and buries free carbon only where a quantity says so, so it can miss the decomposition that ends a real window. It assumes that by-products never return, so that an uphill cycle can run, that a dose of Si or B limits itself, and that just one layer of a compound film can react in a cycle, and mixes freely. It also assumes that H and a co-reactant's own species don't crowd the precursor's, though in DFT's layers they do. Many windows rest on that, so a note gives rev-vdW-DF2's value with shared crowding where it differs. Each cycle has its own list of steps, whose choice can change a carbon-bearing precursor's growth hundreds of times, and decide whether there is any. A full layer can jam, since a step's products need their whole size in it, which can give a false lack of growth. Growth can be very sensitive to those sizes: making one residue 7% smaller cut one cycle's a hundredfold, and giving fragments that differ only in H their own sizes, in place of one, moved some onsets by over 200 K, in several functionals alike. Growth counts as the film's where it's near its composition, the precursor doesn't go on depositing with its residues, and no one foreign solid stays favoured, with over one atom a nm² of its foreign elements on the face, through all the doses (in unlimited growth, the precursor's) of the last cycle, or of most of the last ones where they swing. One usually is after some dose, so a real film may be impure. Growth doesn't count as self-limited where a longer dose of the precursor, or of a co-reactant with Al or Zn, was found to raise the deposit steeply, to several layers. All four functionals put every checked deposition from a halide, a carbonyl or RuO4 too far uphill, by about half of its enthalpy's mean size, so a lack of growth, or etching, may be false even where they agree. This model missed our pass mark against published processes (70% of each outcome right, and temperatures within 50 K, better than guessing their median and 75% in order). So did an earlier version, whose cases guided its changes. It ran at its own doses, on flat faces, and is fitted to no case, but wasn't built blind to any. Growth counted, self-limited or not, at any temperature that the paper tried, unless one foreign solid stayed favoured. The figures are rev-vdW-DF2's. Its new cases are too few for a pass. Of 6 processes that grew the metal, it grew it in 3, but all of those are just old cases with one more dose. In 6 that grew an oxide or a nitride, it grew no metal, but nothing else either. For 7 precursors, its temperatures of decomposition were a mean 219 K from the published ones (42% of the absolute temperature; +162 K with its sign), or 120 K (23%; +40 K) if their carbon can become graphite, against 85 K for guessing their median. Many of the published ones are only upper bounds, and one is disputed. On the old cases, which are no test of the changes, it grew the metal in 19 of the 24 that did (RPBE in 4, and rev-vdW-DF2 in 2 if every adsorbate crowds every other), and wrongly in 3 of the 11 that didn't. It was off by 78 K (16%; +58 K) in 18 lowest reported temperatures of growth, against 47 K for guessing, and by 267 K (50%; +255 K) in 8 of decomposition, or 126 K (24%; +37 K) with graphite, against 86 K. Temperatures outside 50 to 650 °C count as those ends, and without graphite 9 of the 15 precursors didn't decompose below 650 °C. Most of the processes that grew the metal burn the ligands of Ru, Rh or Ir, and none confirms the model's growth from a chloride, or of a silicide or an aluminide. The model also missed our pass mark on published processes for Co, Cu, Ni, Pt, W and four nitrides, with no silicide or aluminide among them. They were listed beforehand, but the model was then changed after runs on closely related cycles, and a few weren't calculated. In rev-vdW-DF2 it grew the metal in 13 of 15 that did (7 if every adsorbate crowds every other, and 4 in RPBE), though two of those were only a Cu precursor's own decomposition. The count stayed at 13 until more of nitrogen's steps were added, which made it 14, but that came after these results had been seen, so the gain is no test. It grew the metal in just 2 of 12 more that had been set aside as poorer tests. It grew a conducting nitride in 2 of 10 that did, and only from 450 °C. Of 28 that gave an oxide, another nitride or nothing, it wrongly grew the conductor in 11 (4 with that crowding), and nothing in 14. With O₂ or O₃ as the only co-reactant, all 12 processes of Co, Cu, Ni and W really gave oxides, but it gave the metal in 7. It was off by a mean 122 K (23% of the absolute temperature; +89 K with its sign) in 11 lowest reported temperatures of growth, most of all on the nitrides, against 79 K for guessing their median. In 11 temperatures of decomposition, many only bounds and none on Cu or Ni, it was off by 264 K (51%; +264 K), or 135 K (26%; +84 K) with graphite, against 66 K. Those figures count as 650 °C the 2 that didn't grow below that, and the 7 that didn't decompose (1 with graphite)."], "members": [{"member": "Si2H6", "note": "The precursor's carbon has no sink in the model's main runs, so any that stays shuts the face, and limits the growth by assumption. A lack of deposition by the precursor alone, or a window's upper end, is therefore no sign that it's stable. In the other limit, if its carbon can also become graphite with no barrier, which may be too easy, the precursor alone first goes on depositing at 650 °C in rev-vdW-DF2. Only bare C atoms and chains become graphite, so any other fragments can jam the face, and delay that by over 100 K. Near or below the simulated amounts of Si*, DFT's layers rebuild the face or react, so their saturation is unsure, and a real face may go on reacting.", "rev-vdW-DF2": 0.0, "r²SCAN+rVV10": 0.0, "optB88-vdW": 0.0, "RPBE": 0.0}, {"member": "Si3H8", "note": "The precursor's carbon has no sink in the model's main runs, so any that stays shuts the face, and limits the growth by assumption. A lack of deposition by the precursor alone, or a window's upper end, is therefore no sign that it's stable. In the other limit, if its carbon can also become graphite with no barrier, which may be too easy, the precursor alone first goes on depositing at 650 °C in rev-vdW-DF2. Only bare C atoms and chains become graphite, so any other fragments can jam the face, and delay that by over 100 K. Near or below the simulated amounts of Si*, DFT's layers rebuild the face or react, so their saturation is unsure, and a real face may go on reacting.", "rev-vdW-DF2": 0.0, "r²SCAN+rVV10": 0.0, "optB88-vdW": 0.0, "RPBE": 0.0}, {"member": "SiCl4 and then H2", "note": "The precursor's carbon has no sink in the model's main runs, so any that stays shuts the face, and limits the growth by assumption. A lack of deposition by the precursor alone, or a window's upper end, is therefore no sign that it's stable. In the other limit, if its carbon can also become graphite with no barrier, which may be too easy, the precursor alone first goes on depositing at 650 °C in rev-vdW-DF2. Only bare C atoms and chains become graphite, so any other fragments can jam the face, and delay that by over 100 K. ", "rev-vdW-DF2": 0.0, "r²SCAN+rVV10": 0.0, "optB88-vdW": 0.0, "RPBE": 0.0}, {"member": "SiH2Cl2", "note": "The precursor's carbon has no sink in the model's main runs, so any that stays shuts the face, and limits the growth by assumption. A lack of deposition by the precursor alone, or a window's upper end, is therefore no sign that it's stable. In the other limit, if its carbon can also become graphite with no barrier, which may be too easy, the precursor alone first goes on depositing at 650 °C in rev-vdW-DF2. Only bare C atoms and chains become graphite, so any other fragments can jam the face, and delay that by over 100 K. Near or below the simulated amounts of Si*, DFT's layers rebuild the face or react, so their saturation is unsure, and a real face may go on reacting.", "rev-vdW-DF2": 0.0, "r²SCAN+rVV10": 0.0, "optB88-vdW": 0.0, "RPBE": 0.0}, {"member": "SiH2I2", "note": "The precursor's carbon has no sink in the model's main runs, so any that stays shuts the face, and limits the growth by assumption. A lack of deposition by the precursor alone, or a window's upper end, is therefore no sign that it's stable. In the other limit, if its carbon can also become graphite with no barrier, which may be too easy, the precursor alone first goes on depositing at 650 °C in rev-vdW-DF2. Only bare C atoms and chains become graphite, so any other fragments can jam the face, and delay that by over 100 K. Near or below the simulated amounts of Si*, DFT's layers rebuild the face or react, so their saturation is unsure, and a real face may go on reacting.", "rev-vdW-DF2": 0.0, "r²SCAN+rVV10": 0.0, "optB88-vdW": 0.0, "RPBE": 0.0}, {"member": "SiH3CH3", "note": "The precursor's carbon has no sink in the model's main runs, so any that stays shuts the face, and limits the growth by assumption. A lack of deposition by the precursor alone, or a window's upper end, is therefore no sign that it's stable. In the other limit, if its carbon can also become graphite with no barrier, which may be too easy, the precursor alone first goes on depositing at 650 °C in rev-vdW-DF2. Only bare C atoms and chains become graphite, so any other fragments can jam the face, and delay that by over 100 K. Near or below the simulated amounts of Si*, DFT's layers rebuild the face or react, so their saturation is unsure, and a real face may go on reacting.", "rev-vdW-DF2": 0.0, "r²SCAN+rVV10": 0.0, "optB88-vdW": 0.0, "RPBE": 0.0}, {"member": "SiH3Cl", "note": "The precursor's carbon has no sink in the model's main runs, so any that stays shuts the face, and limits the growth by assumption. A lack of deposition by the precursor alone, or a window's upper end, is therefore no sign that it's stable. In the other limit, if its carbon can also become graphite with no barrier, which may be too easy, the precursor alone first goes on depositing at 650 °C in rev-vdW-DF2. Only bare C atoms and chains become graphite, so any other fragments can jam the face, and delay that by over 100 K. Near or below the simulated amounts of Si*, DFT's layers rebuild the face or react, so their saturation is unsure, and a real face may go on reacting.", "rev-vdW-DF2": 0.0, "r²SCAN+rVV10": 0.0, "optB88-vdW": 0.0, "RPBE": 0.0}, {"member": "SiH3N(CH3)2", "note": "The precursor's carbon has no sink in the model's main runs, so any that stays shuts the face, and limits the growth by assumption. A lack of deposition by the precursor alone, or a window's upper end, is therefore no sign that it's stable. In the other limit, if its carbon can also become graphite with no barrier, which may be too easy, the precursor alone first goes on depositing at 650 °C in rev-vdW-DF2. Only bare C atoms and chains become graphite, so any other fragments can jam the face, and delay that by over 100 K. Near or below the simulated amounts of Si*, DFT's layers rebuild the face or react, so their saturation is unsure, and a real face may go on reacting.", "rev-vdW-DF2": 0.0, "r²SCAN+rVV10": 0.0, "optB88-vdW": 0.0, "RPBE": 0.0}, {"member": "SiH4", "note": "The precursor's carbon has no sink in the model's main runs, so any that stays shuts the face, and limits the growth by assumption. A lack of deposition by the precursor alone, or a window's upper end, is therefore no sign that it's stable. In the other limit, if its carbon can also become graphite with no barrier, which may be too easy, the precursor alone first goes on depositing at 650 °C in rev-vdW-DF2. Only bare C atoms and chains become graphite, so any other fragments can jam the face, and delay that by over 100 K. Near or below the simulated amounts of Si*, DFT's layers rebuild the face or react, so their saturation is unsure, and a real face may go on reacting.", "rev-vdW-DF2": 0.0, "r²SCAN+rVV10": 0.0, "optB88-vdW": 0.0, "RPBE": 0.0}, {"member": "SiH4 and then H2", "note": "The precursor's carbon has no sink in the model's main runs, so any that stays shuts the face, and limits the growth by assumption. A lack of deposition by the precursor alone, or a window's upper end, is therefore no sign that it's stable. In the other limit, if its carbon can also become graphite with no barrier, which may be too easy, the precursor alone first goes on depositing at 650 °C in rev-vdW-DF2. Only bare C atoms and chains become graphite, so any other fragments can jam the face, and delay that by over 100 K. Near or below the simulated amounts of Si*, DFT's layers rebuild the face or react, so their saturation is unsure, and a real face may go on reacting.", "rev-vdW-DF2": 0.0, "r²SCAN+rVV10": 0.0, "optB88-vdW": 0.0, "RPBE": 0.0}, {"member": "SiHCl3 and then H2", "note": "The precursor's carbon has no sink in the model's main runs, so any that stays shuts the face, and limits the growth by assumption. A lack of deposition by the precursor alone, or a window's upper end, is therefore no sign that it's stable. In the other limit, if its carbon can also become graphite with no barrier, which may be too easy, the precursor alone first goes on depositing at 650 °C in rev-vdW-DF2. Only bare C atoms and chains become graphite, so any other fragments can jam the face, and delay that by over 100 K. ", "rev-vdW-DF2": 0.0, "r²SCAN+rVV10": 0.0, "optB88-vdW": 0.0, "RPBE": 0.0}], "agreement": {"margin": 25.0, "all methods but RPBE": {"on_each_member's_sign": {"agree": 0, "disagree": 0, "too_close_to_tell": 11}, "on_each_pair's_order": {"agree": 0, "disagree": 0, "too_close_to_tell": 55}}, "all methods": {"on_each_member's_sign": {"agree": 0, "disagree": 0, "too_close_to_tell": 11}, "on_each_pair's_order": {"agree": 0, "disagree": 0, "too_close_to_tell": 55}}, "r²SCAN+rVV10 against rev-vdW-DF2": {"on_each_member's_sign": {"agree": 0, "disagree": 0, "too_close_to_tell": 11}, "on_each_pair's_order": {"agree": 0, "disagree": 0, "too_close_to_tell": 55}, "mean_difference": 0.0, "mean_absolute_difference_as_percent_of_the_mean_size": null, "mean_absolute_difference_in_changes_between_members_as_percent_of_their_mean_size": null}, "optB88-vdW against rev-vdW-DF2": {"on_each_member's_sign": {"agree": 0, "disagree": 0, "too_close_to_tell": 11}, "on_each_pair's_order": {"agree": 0, "disagree": 0, "too_close_to_tell": 55}, "mean_difference": 0.0, "mean_absolute_difference_as_percent_of_the_mean_size": null, "mean_absolute_difference_in_changes_between_members_as_percent_of_their_mean_size": null}, "RPBE against rev-vdW-DF2": {"on_each_member's_sign": {"agree": 0, "disagree": 0, "too_close_to_tell": 11}, "on_each_pair's_order": {"agree": 0, "disagree": 0, "too_close_to_tell": 55}, "mean_difference": 0.0, "mean_absolute_difference_as_percent_of_the_mean_size": null, "mean_absolute_difference_in_changes_between_members_as_percent_of_their_mean_size": null}}}]}